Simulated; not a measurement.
{"film": "amorphous In–Ga–Zn oxide (In:Ga:Zn = 2:1:2)", "defect": "two H in an oxygen vacancy", "series": "Pairs of H in oxygen vacancies in amorphous In–Ga–Zn oxide (In:Ga:Zn = 2:1:2), from site to site", "method": "Plane-wave PAW DFT in our DFT code, at the one k-point (¼, ¼, ¼) and at the film's own fixed lattice. r²SCAN found the structures, with the middle of a smooth cutoff at 330 eV in the searches and then at 540 eV. HSE06, DD-PBE0 and HISS are single points at those structures, at 510 eV. DD-PBE0 has 1/ε∞ = 0.265 of exact exchange, by the film's calculated ε∞, and HISS is a double range-separated hybrid. An even number of electrons was relaxed without spin, and then tested for a lower magnetic state in r²SCAN, but in the hybrids only at saddles with a narrow gap. \"HSE06, relaxed\" is no single point, but has each structure converged again in HSE06. At each charge DFT relaxed starting structures about the site, and for a full shell that stayed there a learned potential proposed more. The lowest form at the site was taken, which needn't be the lowest in the cell. Where hops were searched, it then settled, step by step, into any lower minimum that it reaches with its electrons kept, either over less than 0.2 eV or, if that minimum is no hop away, by a way no higher than its lowest hop. Values are for the settled form unless they say otherwise. At charge 0 only forms with both H on metals were searched, and others may lie lower. At +2, which was searched less widely, the pair is H₂, or one H on metal with a hydroxyl near it. A hop moves an O or H by over 1.5 Å to another site, or changes what an H is bonded to. It keeps any trapped electrons at every minimum and saddle on its way, and in r²SCAN has a barrier back of at least 0.15 eV. Its barrier is r²SCAN's highest saddle over the start, with no zero-point energy or correction for images. Where it has several, those within 0.1 eV of that one were tested too, and some lower ones, as where its prefactor is large. Its rate adds the waiting time over any of them that lengthens the wait by a quarter or more in some method. An untested one may still be the slowest. A rate is along that one way, and counts no time in any minimum but the start. A hop's end may fall further. A single hop may be undone, so these aren't the activation energies of diffusion. Climbing-image nudged elastic bands (NEBs) ran towards the likeliest neighbouring minima. A saddle was sought at each hump, and any that converged was relaxed down both sides, until saddles, or NEBs with no hump, joined the two ends, or a few rounds had run. The lowest hops found are given, with each sort of end in turn. Rates are from harmonic transition-state theory with quantum modes and no thermal expansion, times Skodje and Truhlar's tunnelling factor for a parabolic barrier. A prefactor is one saddle's rate divided by exp(−barrier/kT), so it includes the zero-point energy, which the barrier leaves out. Every method's rate has r²SCAN's prefactor, in which any other mode within 15 cm⁻¹ of zero counts as 15. The modes are the whole cell's, at the lower cutoff. Structures and charges are r²SCAN's. In, Ga and Zn count as bonded to O within 2.65, 2.35 and 2.5 Å, and to H within 2.45, 2.2 and 2.25. A bond to O is broken or made if it passes that by 0.15 Å on both sides. Coordinates are in Å from the O, the vacant site, the H or the middle of two H.", "film's_making": "The film is modelled by 7 cubic, periodic and stoichiometric cells of 161 atoms, with no surface and no hydrogen of their own. A learned potential cooled each from a melt, at 10 K/ps from 1,900 to 700 K, at no pressure. 1 more of this film's cells was dropped for beginning to crystallise. r²SCAN relaxed the cells to zero pressure, though a cube keeps a shear stress of about 1 GPa, and aged them: it put a vacancy (neutral, and +2) or a proton at each O, or a hydride beside each metal atom, relaxed, undid that and relaxed again, and kept any form that was over 0.04 eV lower with no O–O or metal–metal bond. A wider search can still find lower ones. A sputtered or ALD film isn't made so, and its structure may differ.", "known_errors": "At 34 sites r²SCAN's search was repeated with twice the effort and another seed. Of their 50 lowest barriers, 37 stayed within 0.05 eV. The rest moved by a median of 24%, and three several-fold, mostly as the defect began in another form. At the full cutoff and with opposite finite differences, 12 hops' r²SCAN prefactors moved by 0.08 of a decade (root mean square; 20%), but the harmonic approximation itself wasn't tested. Converged again in cells eight times as large, in r²SCAN at the lower cutoff, 61 barriers moved by 0.10 eV (root mean square; 12% of their mean), and most where the defect rearranges the film widely. Nine more had saddles whose filled level lay over r²SCAN's conduction edge or within 0.3 eV of it, and at least four of those ionised. Even with their electrons kept at the defect, the nine fell by 25% on average (17% in HSE06 at those structures), and two by over 75%. At the same structures, 31 r²SCAN barriers differed in VASP by 0.05 eV (root mean square; 6%). Against the RPA at the same structures, 36 barriers of defects with H were on average 12% lower in r²SCAN, and 7 to 8% in HSE06 and DD-PBE0, while HISS's scattered by 12%. For 24 of bare vacancies, the root mean square difference was 5% in HSE06 and DD-PBE0, 10% in r²SCAN and 14% in HISS.", "lab_check": "We found no measured barrier or rate that is known to be this defect's, so these values are unchecked. Models of films' anneals and transistors' drift that were built on like calculations have missed their tests against measurements.", "cell": {"atoms": "In28 Ga14 Zn28 O91", "side_Å": 12.69, "film's_density_g/cm³": 6.03}, "site": "cell 7, site 105 (In2Zn), an O that was chosen at random, apart from its cell's others", "charges": [{"charge": "0", "start": {"vacant_O_site_in_the_perfect_film": {"its_metals_(and_how_many_O_each_has)": "Zn at 1.98 Å (4 O), In at 2.08 Å (5 O), In at 2.09 Å (6 O)", "Bader_charge_e": -1.29, "electron's_potential_energy_over_the_mean_at_O_eV": 0.25}, "hydrogen_is": "two H on metals", "hydrogen": [{"nearest_O_Å": 2.634, "its_metals": "In at 1.85 Å (5 O), Zn at 2.03 Å (3 O)", "other_H_Å": 2.73, "Bader_charge_e": -0.45}, {"nearest_O_Å": 2.456, "its_metals": "Zn at 1.62 Å (3 O), Zn at 1.66 Å (3 O)", "other_H_Å": 2.73, "Bader_charge_e": -0.42}]}, "search": "61 relaxations at neighbouring places, 30 NEBs and 28 saddles", "ionising": "It can give electrons to the conduction band, as it becomes one H on metal and a hydroxyl. In r²SCAN the lowest such way found has its top 1.41 eV over the start. That is only an upper bound, and has no rate, since the band lies well over its true edge at this k-point.", "hops": [{"hop": "H moves among the metals", "saddles_on_the_way": 3, "H_moves_Å": [0.59, 2.71], "film's_change": {"furthest_move": "O by 1.23 Å", "move_over_0.5_Å": "4 O, 3 Zn and 1 In", "bonds_broken": "3 In–O, 2 Ga–O and 3 Zn–O", "bonds_made": "3 In–O and 4 Zn–O"}, "saddle": {"its_unstable_mode_moves_most": "H", "hydrogen": [{"nearest_O_Å": 2.667, "its_metals": "In at 1.93 Å (4 O), In at 1.96 Å (5 O)", "other_H_Å": 3.651, "Bader_charge_e": -0.47}, {"nearest_O_Å": 2.554, "its_metals": "Zn at 1.83 Å (4 O), Zn at 1.92 Å (3 O), In at 2.39 Å (5 O)", "other_H_Å": 3.651, "Bader_charge_e": -0.48}], "atoms_within_3.5_Å_of_the_moving_H_xyz": "H 0.00 0.00 0.00; Zn -0.43 1.51 -0.94; Zn -1.17 -1.37 -0.66; In -0.02 1.01 2.17; O -2.41 0.13 -0.84; O -1.28 2.23 0.70; O 0.00 -2.67 0.03; O 1.36 2.15 -1.06; Ga -2.73 1.01 0.81; O -1.99 0.31 2.38; O 1.83 1.90 2.02; Ga 2.66 1.16 -1.82", "imaginary_wavenumber_cm⁻¹": 163}, "end": {"hydrogen_is": "two H on metals", "hydrogen": [{"nearest_O_Å": 2.563, "its_metals": "In at 1.75 Å (5 O)", "other_H_Å": 4.216, "Bader_charge_e": -0.38}, {"nearest_O_Å": 2.505, "its_metals": "In at 1.82 Å (5 O), Zn at 2.19 Å (3 O)", "other_H_Å": 4.216, "Bader_charge_e": -0.44}]}, "end_over_the_start_eV": {"r²SCAN": 0.06, "HSE06": 0.01, "DD-PBE0": 0.01, "HISS": -0.01, "HSE06, relaxed": 0.02}, "barrier_eV": {"r²SCAN": 0.35, "HSE06": 0.43, "DD-PBE0": 0.44, "HISS": 0.55, "HSE06, relaxed": 0.42}, "barrier's_range_across_methods": {"eV": 0.2, "percent_of_their_mean": 45}, "zero-point_change_eV": -0.08, "rates": {"100 °C": {"prefactor_THz": 56.0, "log10_of_the_rate_per_second": {"r²SCAN": 9.0, "HSE06": 8.0, "DD-PBE0": 7.8, "HISS": 6.3, "HSE06, relaxed": 8.1}, "range_in_decades": 2.7, "H's_rate_over_D's": 1.7}, "250 °C": {"prefactor_THz": 33.0, "log10_of_the_rate_per_second": {"r²SCAN": 10.1, "HSE06": 9.4, "DD-PBE0": 9.3, "HISS": 8.2, "HSE06, relaxed": 9.5}, "range_in_decades": 1.9, "H's_rate_over_D's": 1.4}, "400 °C": {"prefactor_THz": 26.0, "log10_of_the_rate_per_second": {"r²SCAN": 10.8, "HSE06": 10.2, "DD-PBE0": 10.1, "HISS": 9.3, "HSE06, relaxed": 10.3}, "range_in_decades": 1.5, "H's_rate_over_D's": 1.3}}}, {"hop": "from two H on metals to one H on metal and a hydroxyl", "saddles_on_the_way": 5, "H_moves_Å": [3.92, 2.54], "film's_change": {"furthest_move": "O by 1.31 Å", "move_over_0.5_Å": "9 O, 3 In and 7 Zn", "bonds_broken": "6 In–O, 2 Ga–O and 3 Zn–O", "bonds_made": "7 In–O and 5 Zn–O"}, "saddle": {"its_unstable_mode_moves_most": "H", "hydrogen": [{"nearest_O_Å": 1.515, "its_metals": "In at 1.80 Å (3 O)", "other_H_Å": 3.373, "Bader_charge_e": -0.05}, {"nearest_O_Å": 2.775, "its_metals": "Zn at 1.85 Å (3 O), In at 1.87 Å (3 O)", "other_H_Å": 3.373, "Bader_charge_e": -0.45}], "atoms_within_3.5_Å_of_the_moving_H_xyz": "H 0.00 0.00 0.00; O -1.50 -0.10 0.17; In 1.58 0.81 0.29; Zn -1.74 0.84 -1.52; Zn -1.44 -2.05 0.23; O -0.16 1.10 2.49; O -0.25 -2.09 1.83; O -0.21 -2.67 -1.17; Ga -0.78 -0.59 2.83; In -0.94 2.61 1.16; O -0.59 0.35 -2.94; O 1.02 2.94 0.33; Zn 1.39 0.16 -2.81; O 2.55 1.23 -1.68; O 3.18 -1.05 -0.29; H 2.59 1.16 1.83; O -1.90 2.77 -0.94", "imaginary_wavenumber_cm⁻¹": 770}, "end": {"hydrogen_is": "one H on metal and a hydroxyl", "hydrogen": [{"nearest_O_Å": 0.984, "next_O_Å": 2.55, "between_those_O_Å": 3.04, "nearest_O's_metals": "Zn at 2.00 Å (4 O), Zn at 2.04 Å (4 O), Zn at 2.24 Å (5 O)", "other_H_Å": 3.796, "Bader_charge_e": 0.49}, {"nearest_O_Å": 2.795, "its_metals": "Zn at 1.72 Å (3 O), In at 2.01 Å (3 O)", "other_H_Å": 3.796, "Bader_charge_e": -0.47}], "trapped_electrons": {"of_the_highest_filled_level": "In with 3 O has 26% (and gains 0.98 e)"}}, "end_over_the_start_eV": {"r²SCAN": 0.2, "HSE06": 0.06, "DD-PBE0": 0.07, "HISS": 0.05, "HSE06, relaxed": 0.02}, "barrier_eV": {"r²SCAN": 0.95, "HSE06": 0.84, "DD-PBE0": 0.83, "HISS": 0.75, "HSE06, relaxed": 0.84}, "barrier's_range_across_methods": {"eV": 0.2, "percent_of_their_mean": 24}, "zero-point_change_eV": -0.01, "rates": {"100 °C": {"prefactor_THz": 6.7, "log10_of_the_rate_per_second": {"HSE06": 1.5, "DD-PBE0": 1.6, "HISS": 2.7, "HSE06, relaxed": 1.5}, "range_in_decades": 1.2, "H's_rate_over_D's": 2.5}, "250 °C": {"prefactor_THz": 4.6, "log10_of_the_rate_per_second": {"HSE06": 4.6, "DD-PBE0": 4.6, "HISS": 5.5, "HSE06, relaxed": 4.6}, "range_in_decades": 0.9, "H's_rate_over_D's": 1.9}, "400 °C": {"prefactor_THz": 3.8, "log10_of_the_rate_per_second": {"HSE06": 6.3, "DD-PBE0": 6.3, "HISS": 7.0, "HSE06, relaxed": 6.3}, "range_in_decades": 0.7, "H's_rate_over_D's": 1.6}}, "notes": ["At the saddle, in r²SCAN, the highest filled level lies over the conduction edge or within 0.3 eV of it, so in a larger cell the band may take its electrons.", "At the end, in r²SCAN and HSE06, the highest filled level lies over the conduction edge or within 0.3 eV of it, so in a larger cell the band may take its electrons."]}, {"hop": "from two H on metals to H₂", "saddles_on_the_way": 4, "H_moves_Å": [3.88, 3.05], "film's_change": {"furthest_move": "In by 1.46 Å", "move_over_0.5_Å": "2 In, 3 O and 3 Zn", "bonds_broken": "3 In–O and 1 Zn–O", "bonds_made": "2 In–O and 4 Zn–O"}, "saddle": {"its_unstable_mode_moves_most": "H", "hydrogen": [{"nearest_O_Å": 2.629, "its_metals": "In at 1.97 Å (4 O)", "other_H_Å": 1.107, "Bader_charge_e": -0.19}, {"nearest_O_Å": 2.513, "its_metals": "Zn at 1.92 Å (4 O), Zn at 1.94 Å (3 O)", "other_H_Å": 1.107, "Bader_charge_e": -0.33}], "atoms_within_3.5_Å_of_the_moving_H_xyz": "H 0.00 0.00 0.00; H -0.29 0.84 0.66; In 1.77 -0.41 -0.77; Zn -1.49 -0.28 1.69; Zn -0.55 2.07 -1.31; In -1.36 -1.25 -1.77; O 1.46 1.82 -1.21; O -1.95 0.80 -1.74; O -2.53 -1.15 0.24; O -0.20 -1.41 2.42; Zn -0.71 2.62 1.25; O 3.05 0.55 0.73; O 1.93 -2.58 -0.01; O -2.59 1.28 1.57; Zn 0.73 -2.87 1.61; Ga 2.42 2.32 0.43", "imaginary_wavenumber_cm⁻¹": 981}, "end": {"hydrogen_is": "H₂", "hydrogen": [{"nearest_O_Å": 2.144, "other_H_Å": 0.754, "Bader_charge_e": 0.01}, {"nearest_O_Å": 2.451, "other_H_Å": 0.754, "Bader_charge_e": -0.04}], "trapped_electrons": {"of_the_highest_filled_level": "In with 4 O has 20% (and gains 0.59 e), In with 5 O has 19% (and gains 0.52 e)", "closest_of_those_metals": "In–In at 3.03 Å, against 3.76 in the perfect film"}}, "end_over_the_start_eV": {"r²SCAN": 0.0, "HSE06": 0.12, "DD-PBE0": 0.17, "HISS": 0.44}, "barrier_eV": {"r²SCAN": 1.29, "HSE06": 1.45, "DD-PBE0": 1.51, "HISS": 1.77, "HSE06, relaxed": 1.46}, "barrier's_range_across_methods": {"eV": 0.48, "percent_of_their_mean": 32}, "zero-point_change_eV": -0.13, "rates": {"100 °C": {"prefactor_THz": 1900.0, "log10_of_the_rate_per_second": {"r²SCAN": -2.1, "HSE06": -4.4, "DD-PBE0": -5.1, "HISS": -8.7, "HSE06, relaxed": -4.4}, "range_in_decades": 6.5, "H's_rate_over_D's": 3.6}, "250 °C": {"prefactor_THz": 600.0, "log10_of_the_rate_per_second": {"r²SCAN": 2.4, "HSE06": 0.8, "DD-PBE0": 0.2, "HISS": -2.3, "HSE06, relaxed": 0.7}, "range_in_decades": 4.7, "H's_rate_over_D's": 2.3}, "400 °C": {"prefactor_THz": 370.0, "log10_of_the_rate_per_second": {"r²SCAN": 4.9, "HSE06": 3.7, "DD-PBE0": 3.3, "HISS": 1.3, "HSE06, relaxed": 3.7}, "range_in_decades": 3.6, "H's_rate_over_D's": 1.9}}, "notes": ["At the end, relaxing in HSE06 led to another structure, with a move of 0.8 Å, so that has no value."]}]}], "note_on_the_runs": "A run of rough relaxations has up to four, with the time of all and the steps of the longest.", "run_times": ["rough r²SCAN relaxations of a search, in our DFT code, 16 runs (162 atoms): 265 to 734 s each on 8 vCPUs (AMD EPYC, Intel Xeon).", "rough r²SCAN bands, with their saddles and descents, in our DFT code, 30 runs (162 atoms): 73 to 1,645 s each on 8 vCPUs (AMD EPYC, Intel Xeon).", "r²SCAN saddle search and single point, in our DFT code, 4 runs (162 atoms): 183 to 194 s each on 8 vCPUs (AMD EPYC).", "single points in HSE06, DD-PBE0, HISS, with the search for lower states, in our DFT code, 6 runs (162 atoms): 36 to 99 s each on one H200.", "HSE06 saddle search and single point, in our DFT code, 2 runs (162 atoms): 25 to 28 s each on one H200.", "r²SCAN relaxation and single point, in our DFT code, 3 runs (162 atoms): 167 to 198 s each on 8 vCPUs (AMD EPYC).", "HSE06 relaxation and single point, in our DFT code, 2 runs (162 atoms): 19 to 25 s each on one H200.", "the whole cell's rough r²SCAN force constants, by finite differences, in our DFT code, 4 runs (162 atoms): 154 to 176 s each on one H200.", "HSE06 relaxation and single point, in our DFT code (162 atoms): 25 s on one H100.", "HSE06 saddle search and single point, in our DFT code (162 atoms): 28 s on one H100.", "the whole cell's rough r²SCAN force constants, by finite differences, in our DFT code, 3 runs (162 atoms): 163 to 192 s each on one H100.", "single points in r²SCAN, HSE06, DD-PBE0, HISS, with the search for lower states, in our DFT code, 6 runs (162 atoms): 40 to 104 s each on one H100."]}